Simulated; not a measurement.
{"property": "how strain changes a point defect's energies", "host": "diamond", "formula": "C", "defect": "Mo on a site of C", "symbol": "Mo_C", "method": "Plane-wave PAW DFT, in a supercell of 256 sites with one k-point away from Γ, Gaussian smearing of 0.01 eV and no symmetry, at 0 K and without vibrations, dispersion or spin–orbit coupling. Each charge starts from its own lowest site, structure and spin, which a search of many sites, rebonded shapes and random moves had found in r²SCAN and HSE06, without strain. HSE06 relaxed the atoms to 0.005 eV/Å without strain, and to 0.01 at each strain of the series. DD-r²SCAN and r²SCAN each moved the atoms again, without strain. Each method has its own lattice and elastic constants, and its cutoff's middle is 390 eV in HSE06, 450 eV in DD-r²SCAN and 450 eV in r²SCAN. DD-r²SCAN is a dielectric-dependent global hybrid on r²SCAN, whose 17.3% of exact exchange is the inverse of r²SCAN's optical permittivity. G₀W₀ gives only the slope of the host's gap, on r²SCAN's orbitals and lattice and among 6×6×6 k-points. Each relaxed cell was searched for lower electronic states, with an open shell's net spin held. A strained one starts from the unstrained structure and magnetic order, so another form may come lower under strain. Dipoles come from the stress less the perfect supercell's, averaged over the defect's own symmetry. Charged formation energies have Kumagai and Oba's correction, with r²SCAN's static permittivity and its slope in the strain. Their dipoles take the band edge's own slope, in place of the program's estimated offset.", "known_error": "Against measurements, and as a share of their mean size, HSE06 missed the volumes of 12 dopants in Si, Ge, GaAs and diamond by 20% on average, the pressure shifts of 16 levels in Si, Ge, GaAs and InP by 19%, and the traceless dipoles of 6 defects in Si and diamond by 26%, with every clear sign right. Most of those levels' shifts are largely the band's own. No other host was checked, and so no oxide or nitride.", "definitions": "Strain and stress are positive in tension. The conventional cell's a lies along x and its b in the plane of x and y, and tensors are listed as xx, yy, zz, yz, xz and xy. The elastic dipole is minus the formation energy's slope in the strain, with the atoms' chemical potentials fixed. The relaxation volume is that energy's slope in the pressure, where 1 Å³ is 6.24 meV/GPa. It's the crystal's change of volume at a fixed number of sites. An atom's listed neighbours are only its nearest, and may leave out bonds that are over about a tenth longer. A charged defect's values depend on where its electrons go, and have the Fermi level tied to the valence band's top unless they name the conduction band. Where a strain splits either edge, dipoles and slopes take its mean, while the series takes the highest valence state and the lowest conduction one. Under biaxial strain the crystal is a film on the named plane with a free face, and under uniaxial stress a bar along the named direction with free sides, both by linear elasticity. Slopes are for the printed orientation under each equivalent plane or direction. The series takes at each sign the one that lowers the energy most, as if the defect could turn. Each charge is oriented and turned by itself, so the difference of two charges' printed slopes needn't be a level's.", "notes": ["By the search it can also take the charge +2, at which it wasn't strained.", "The series has no value for the charge +1 at any strain, since its run didn't finish."], "host_crystal": {"space_group": "Fd-3m", "a_b_c_Å": {"HSE06": [3.545, 3.545, 3.545], "DD-r²SCAN": [3.546, 3.546, 3.546], "r²SCAN": [3.56, 3.56, 3.56]}, "volume_per_atom_Å3": {"HSE06": 5.57, "DD-r²SCAN": 5.57, "r²SCAN": 5.64}, "bulk_modulus_GPa": {"HSE06": 471, "DD-r²SCAN": 471, "r²SCAN": 451}, "elastic_constants_in_HSE06_GPa": {"C11": 1138, "C12": 137, "C44": 609}, "band_gap_eV": {"HSE06": 5.33, "DD-r²SCAN": 5.62, "r²SCAN": 4.36}, "gap_under_pressure_meV_per_GPa": {"HSE06": 5.3, "DD-r²SCAN": 5.4, "r²SCAN": 5.1, "G₀W₀": 6.2}, "dipole_to_add_per_unit_charge_for_the_conduction_band_in_HSE06_eV": [2.5, 2.5, 2.5, 0.0, 0.0, 0.0]}, "states": [{"charge": 1, "net_spin_μB": 1, "structure_in_HSE06": {"point_group_within_0.04_Å": "-42m", "in_words": "One Mo has 4 C at 1.85 Å, and lies on a site of C, which in the perfect crystal has 4 neighbours at a mean 1.53 Å. The host's other largest moves are C by 0.32 Å, C by 0.32 Å, C by 0.32 Å and C by 0.32 Å. The largest moments, in μB, are 0.72 on Mo.", "nearest_atoms_Å": ["Mo 0.00 0.00 0.00", "C 1.05 -1.10 -1.05", "C -1.05 1.10 -1.05", "C -1.05 -1.10 1.05", "C 1.05 1.10 1.05"]}, "Bader_charges_and_volumes_in_HSE06": "Mo +1.56 e and 9.7 Å³", "elastic_dipole_eV": {"HSE06": [36.1, 50.3, 36.1, 0.0, 0.0, 0.0], "DD-r²SCAN": [36.8, 50.8, 36.8, 0.0, 0.0, 0.0], "r²SCAN": [35.7, 50.2, 35.7, 0.0, 0.0, 0.0]}, "relaxation_volume_Å3": {"HSE06": 13.9, "DD-r²SCAN": 14.1, "r²SCAN": 14.4}, "relaxation_volume_with_the_Fermi_level_at_the_conduction_band_Å3": {"HSE06": 14.8, "DD-r²SCAN": 15.0, "r²SCAN": 15.2}, "slopes_of_the_formation_energy": {"meV_per_%_of_biaxial_strain": {"(0 0 1), (1 0 0)": {"HSE06": -777, "DD-r²SCAN": -795, "r²SCAN": -782}, "(0 1 0)": {"HSE06": -600, "DD-r²SCAN": -623, "r²SCAN": -605}}, "meV_per_%_of_strain_under_uniaxial_stress": {"[1 1 0], [1 -1 0], [0 1 1], [0 1 -1]": {"HSE06": -385, "DD-r²SCAN": -393, "r²SCAN": -386}, "[1 0 -1], [1 0 1]": {"HSE06": -297, "DD-r²SCAN": -308, "r²SCAN": -299}}}}, {"charge": 0, "net_spin_μB": 2, "structure_in_HSE06": {"point_group_within_0.04_Å": "-43m", "in_words": "One Mo has 4 C at 1.85 Å, and lies on a site of C, which in the perfect crystal has 4 neighbours at a mean 1.53 Å. The host's other largest moves are C by 0.32 Å, C by 0.32 Å, C by 0.32 Å and C by 0.32 Å. The largest moments, in μB, are 1.41 on Mo.", "nearest_atoms_Å": ["Mo 0.00 0.00 0.00", "C 1.07 -1.07 -1.07", "C -1.07 1.07 -1.07", "C -1.07 -1.07 1.07", "C 1.07 1.07 1.07"]}, "Bader_charges_and_volumes_in_HSE06": "Mo +1.33 e and 10.0 Å³", "elastic_dipole_eV": {"HSE06": [41.3, 41.3, 41.3, 0.0, 0.0, 0.0], "DD-r²SCAN": [41.9, 41.9, 41.9, 0.0, 0.0, 0.0], "r²SCAN": [40.8, 40.8, 40.8, 0.0, 0.0, 0.0]}, "relaxation_volume_Å3": {"HSE06": 14.1, "DD-r²SCAN": 14.3, "r²SCAN": 14.5}, "slopes_of_the_formation_energy": {"meV_per_%_of_biaxial_strain": {"(0 0 1), (0 1 0), (1 0 0)": {"HSE06": -727, "DD-r²SCAN": -745, "r²SCAN": -729}}, "meV_per_%_of_strain_under_uniaxial_stress": {"[1 1 0], [1 -1 0], [1 0 -1], [0 1 1], [1 0 1], [0 1 -1]": {"HSE06": -360, "DD-r²SCAN": -369, "r²SCAN": -360}}}}, {"charge": -1, "net_spin_μB": 1, "structure_in_HSE06": {"point_group_within_0.04_Å": "-42m", "in_words": "One Mo has 4 C at 1.85 Å, and lies on a site of C, which in the perfect crystal has 4 neighbours at a mean 1.53 Å. The host's other largest moves are C by 0.32 Å, C by 0.32 Å, C by 0.32 Å and C by 0.32 Å. The largest moments, in μB, are 0.69 on Mo.", "nearest_atoms_Å": ["Mo 0.00 0.00 0.00", "C 1.07 -1.07 -1.07", "C -1.07 1.07 -1.07", "C -1.07 -1.07 1.07", "C 1.07 1.07 1.07"]}, "Bader_charges_and_volumes_in_HSE06": "Mo +1.06 e and 10.4 Å³", "elastic_dipole_eV": {"HSE06": [39.5, 46.5, 39.5, 0.0, 0.0, 0.0], "DD-r²SCAN": [40.1, 47.3, 40.1, 0.0, 0.0, 0.0], "r²SCAN": [38.9, 46.3, 38.9, 0.0, 0.0, 0.0]}, "relaxation_volume_Å3": {"HSE06": 14.2, "DD-r²SCAN": 14.5, "r²SCAN": 14.7}, "relaxation_volume_with_the_Fermi_level_at_the_conduction_band_Å3": {"HSE06": 13.4, "DD-r²SCAN": 13.6, "r²SCAN": 13.9}, "slopes_of_the_formation_energy": {"meV_per_%_of_biaxial_strain": {"(0 0 1), (1 0 0)": {"HSE06": -765, "DD-r²SCAN": -785, "r²SCAN": -769}, "(0 1 0)": {"HSE06": -677, "DD-r²SCAN": -697, "r²SCAN": -679}}, "meV_per_%_of_strain_under_uniaxial_stress": {"[1 1 0], [1 -1 0], [0 1 1], [0 1 -1]": {"HSE06": -379, "DD-r²SCAN": -388, "r²SCAN": -379}, "[1 0 -1], [1 0 1]": {"HSE06": -335, "DD-r²SCAN": -345, "r²SCAN": -335}}}}], "levels": [{"transition": "(+1/0)", "above_the_valence_band_eV": {"HSE06": 0.78, "DD-r²SCAN": 0.79, "r²SCAN": 0.28}, "growth_of_its_distance_from_the_valence_band_meV_per_GPa": {"HSE06": 1, "DD-r²SCAN": 1, "r²SCAN": 1}, "growth_of_its_distance_from_the_conduction_band_meV_per_GPa": {"HSE06": 4, "DD-r²SCAN": 4, "r²SCAN": 4}}, {"transition": "(0/-1)", "above_the_valence_band_eV": {"HSE06": 4.04, "DD-r²SCAN": 4.27, "r²SCAN": 3.53}, "growth_of_its_distance_from_the_valence_band_meV_per_GPa": {"HSE06": 1, "DD-r²SCAN": 1, "r²SCAN": 1}, "growth_of_its_distance_from_the_conduction_band_meV_per_GPa": {"HSE06": 4, "DD-r²SCAN": 4, "r²SCAN": 4}}], "agreement_of_the_methods": "Each of the defect's volumes and slopes has 3 methods. Of the 17 that aren't close to zero, they agree on every sign, and their range is a median 3% of the largest size.", "series_in_HSE06": {"hydrostatic_pressure": {"volume_change_%": [-1.5, 0.0, 1.5], "pressure_GPa": [7.27, 0.0, -6.85], "band_gap_eV": [5.365, 5.327, 5.29], "charge_+1": {"change_in_formation_energy_meV": [null, 0, null], "the_same_at_the_conduction_band_meV": [null, 0, null], "mean_distance_from_Mo_to_its_4_nearest_C_Å": [null, 1.849, null]}, "charge_0": {"change_in_formation_energy_meV": [627, 0, -612], "mean_distance_from_Mo_to_its_4_nearest_C_Å": [1.848, 1.855, 1.862]}, "charge_-1": {"change_in_formation_energy_meV": [635, 0, -621], "mean_distance_from_Mo_to_its_4_nearest_C_Å": [1.847, 1.853, 1.859]}, "(+1/0)_above_the_valence_band_eV": [null, 0.781, null], "(0/-1)_above_the_valence_band_eV": [4.044, 4.036, 4.027]}, "biaxial_strain_on_(0 0 1)_unless_another_is_named": {"strain_%": [-2.0, -1.0, 0.0, 1.0, 2.0], "stress_GPa": [-26.75, -12.89, 0.0, 11.97, 23.08], "volume_change_per_unit_strain": 1.76, "band_gap_eV": [5.068, 5.2, 5.327, 4.951, 4.59], "rise_of_the_valence_top_beyond_its_mean_slope_meV": [146, 69, 0, 130, 254], "what_spin–orbit_coupling_would_add_to_that_rise_meV": [0, 0, 0, -5, -5], "charge_+1": {"change_in_formation_energy_meV": [null, null, 0, null, null], "the_same_at_the_conduction_band_meV": [null, null, 0, null, null], "mean_distance_from_Mo_to_its_4_nearest_C_Å": [null, null, 1.849, null, null]}, "charge_0": {"change_in_formation_energy_meV": [1464, 730, 0, -723, -1439], "mean_distance_from_Mo_to_its_4_nearest_C_Å": [1.839, 1.847, 1.855, 1.863, 1.871]}, "charge_-1": {"plane": ["(0 1 0)", "(0 1 0)", null, "(0 0 1)", "(0 0 1)"], "change_in_formation_energy_meV": [1217, 610, 0, -905, -1797], "mean_distance_from_Mo_to_its_4_nearest_C_Å": [1.838, 1.845, 1.853, 1.861, 1.868]}, "(+1/0)_above_the_valence_band_eV": [null, null, 0.781, null, null], "(0/-1)_above_the_valence_band_eV": [3.789, 3.917, 4.036, 3.854, 3.678]}, "uniaxial_stress_along_[1 1 0]_unless_another_is_named": {"strain_%": [-1.0, 0.0, 1.0], "stress_GPa": [-12.67, 0.0, 11.93], "volume_change_per_unit_strain": 0.87, "band_gap_eV": [5.246, 5.327, 5.129], "rise_of_the_valence_top_beyond_its_mean_slope_meV": [52, 0, 63], "what_spin–orbit_coupling_would_add_to_that_rise_meV": [-4, 0, -4], "charge_+1": {"change_in_formation_energy_meV": [null, 0, null], "the_same_at_the_conduction_band_meV": [null, 0, null], "mean_distance_from_Mo_to_its_4_nearest_C_Å": [null, 1.849, null]}, "charge_0": {"change_in_formation_energy_meV": [355, 0, -362], "mean_distance_from_Mo_to_its_4_nearest_C_Å": [1.851, 1.855, 1.859]}, "charge_-1": {"direction": ["[1 0 -1]", null, "[1 1 0]"], "change_in_formation_energy_meV": [278, 0, -446], "mean_distance_from_Mo_to_its_4_nearest_C_Å": [1.849, 1.853, 1.857]}, "(+1/0)_above_the_valence_band_eV": [null, 0.781, null], "(0/-1)_above_the_valence_band_eV": [3.96, 4.036, 3.953]}}, "run_times": ["HSE06 relaxation and search for lower states of the perfect supercell, in the DFT code (256 atoms): 571 s on 8 vCPUs (AMD EPYC).", "HSE06 relaxation and search for lower states, in the DFT code, 3 runs (256 atoms): 1,933 to 5,190 s each on 8 vCPUs (AMD EPYC 9755).", "HSE06 relaxations and searches for lower states under strain of the perfect supercell, in the DFT code, 2 runs (256 atoms): 40 to 52 s each on one H200.", "HSE06 relaxations and searches for lower states under strain of the perfect supercell, in the DFT code, 3 runs (256 atoms): 32 to 60 s each on one H100.", "HSE06 relaxations and searches for lower states under strain, in the DFT code, 2 runs (256 atoms): 10,044 to 31,320 s each on 8 vCPUs (Intel Xeon).", "DD-r²SCAN relaxation and search for lower states of the perfect supercell, in the DFT code (256 atoms): 37 s on one H200.", "DD-r²SCAN relaxation and search for lower states, in the DFT code, 3 runs (256 atoms): 39 to 71 s each on one H100.", "r²SCAN relaxation and search for lower states of the perfect supercell, in the DFT code (256 atoms): 114 s on 8 vCPUs (AMD EPYC).", "r²SCAN relaxation and search for lower states, in the DFT code, 3 runs (256 atoms): 204 to 595 s each on 8 vCPUs (AMD EPYC, Intel Xeon)."]}